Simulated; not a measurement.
{"formula": "Fr6ICl5", "space_group": "C2/m", "property": "Bader charges", "method": {"name": "r²SCAN+rVV10, with Bader's analysis of the density", "program": "our DFT code", "known_error": "In our tests on over 100 crystals, our DFT code's and VASP's mean charges of an element differed by 0.01 e in the median, and by about 0.3 e at most, in perchlorates, where our DFT code's match a calculation with all the electrons."}, "notes": ["A Bader charge is not an oxidation state: in a salt it's usually smaller, and in an alloy it also counts how the atoms share the space.", "Our own script averages the atoms' charges, and gives any maximum of the density on a bond between two like atoms of a non-metal or metalloid to those atoms.", "The values leave out spin–orbit coupling.", "The remaining notes are on the crystal's structure and ground state.", "Nearly all the compounds of Fr from which the hull is built are copies of like elements' compounds, so a missing competing phase is likelier than usual.", "The gap of a halide in r²SCAN+rVV10 is typically 25 to 35% too narrow, by our tests.", "With spin–orbit coupling a gap in r²SCAN+rVV10 is usually too narrow, so it needn't be nearer the real one than the gap without."], "values": {"mean_charges_e": {"Fr": 0.86, "I": -0.8, "Cl": -0.87}, "mean_basin_volumes_Å3": {"Fr": 45.6, "I": 59.5, "Cl": 40.4}}, "structure": {"cell": {"a": 8.811, "b": 15.271, "c": 8.812, "beta": 109.7}, "sites": [["Fr", "4i", 0.2678, 0, 0.7432], ["Fr", "8j", 0.2355, 0.3234, 0.7385], ["I", "2a", 0, 0, 0], ["Cl", "2d", 0, 0.5, 0.5], ["Cl", "4g", 0, 0.3305, 0], ["Cl", "4h", 0, 0.1582, 0.5]], "relaxed_in": "r²SCAN+rVV10", "starting_structure": "a guess, made by putting other elements into another crystal's structure, with its cell estimated from like compounds, by learned potentials and a fit to DFT's volumes"}, "ground_state": {"method": "r²SCAN+rVV10", "program": "our DFT code", "energy_above_hull_meV_per_atom": 60, "magnetic_order": "none"}, "notes_on_the_results": {"notes": ["The basins leave out 4% of the cell, where the density is under 0.001 electrons per bohr³."]}, "run_times": {"this_property": ["Our DFT code, r²SCAN+rVV10 single point with Bader charges (12 atoms, 80 k-points): 27 s on 16 vCPUs (Intel Xeon)."]}}